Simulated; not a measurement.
{"material": "Pnnm Bi₂O₂S(110) on R-3m GeSb₂Te₄(0001)", "family": "junctions of semiconductors and insulators", "design": {"substrate": "GeSb2Te4", "film": "Bi2O2S", "fit": 1}, "method": "One abrupt interface between two stoichiometric slabs in vacuum, at 0 K, with the film strained to the substrate. Indices are on the axes of each space group's standard setting. Each crystal was relaxed beforehand in r²SCAN+rVV10 in VASP. The learned potential PET-MAD ranked its faces and endings, and with D3 chose the arrangement, and but for magnetic metals and some other magnets set the film's thinning and inner displacements and each slab's far face, which DFT holds as they are. r²SCAN+rVV10 in our DFT code (PAW, 480 eV, dipole correction) relaxed up to 6 Å on each side of the interface, and the same atoms of each slab alone, for up to three pairs of endings. The values are those of the pair with the highest work of separation less the cost of its two cuts, which is the potential's less what the bare slabs gain in DFT. Band edges are those of the unstrained bulk crystals in HSE06, plus any spin–orbit shift, lined up by the atoms' potentials in each slab's middle, and followed to the interface along any field there. The spin–orbit shifts of GeSb₂Te₄ and Bi₂O₂S are HSE06's own, on that build. They're how far the whole zone's edges move, against the mean potential, when the coupling is turned on.", "check_against_measurements": {"summary": "The valence offsets were compared with published measurements on 103 pairs, whatever face was measured, and the conduction offsets on 40, many of them derived from measured gaps. They were 0.91 and 0.93 eV off (root mean square). Half of the valence offsets were within 0.38 eV, but 19 missed by over 1 eV, and the worst by 3.9 eV. Sorted afterwards, those with a face that is said to be made neutral by a partly filled plane, or with a warning of a field, did no better than predicting no change, and those with a gap of over 6 eV were about 1.2 eV off. The work and the dipole are unchecked. About a fifth of the library was added after this comparison: most of its magnets, ordered alloys and semimetals, every crystal of over 24 atoms, and those with Pr, Nd or a noble gas.", "properties": {"valence offset": {"bar": "missed, with a mean error in a change of 0.92 eV, against a bar of 0.35 and 1.76 for predicting no change", "least_change_taken_as_resolved": "0.95 eV"}, "conduction offset": {"bar": "missed, with a mean error in a change of 0.70 eV, against a bar of 0.35 and 1.42 for predicting no change", "least_change_taken_as_resolved": "0.95 eV"}}}, "known_limit": "Our DFT code often warns that a k-mesh, which is shifted off Γ, lacks the crystal's symmetry. For 107 bulk crystals with that warning, the HSE06 gaps were within 0.1 eV of VASP's. Its effect on the slabs is untested.", "warnings": ["GeSb₂Te₄ is a small ordered cell, which stands for a crystal whose mixed atoms are usually disordered. Its gap and band edges may differ from a random one's by a few tenths of an eV.", "Nothing tests how far the two crystals would react in time, or whether this interface could be grown. Other faces, endings or oxygen contents can give very different values."], "caution": "Some of these results are doubtful; see the notes after them.", "substrate": {"formula": "GeSb2Te4", "space_group": "R-3m", "lattice_lengths_A": [4.26, 4.26, 41.25], "face": "(0001)", "cells_in_the_ending": 1, "outer_planes_before_relaxing": "Te, Sb at 1.7 Å", "on_the_relaxed_bare_face": "each element's outermost atom lies at a depth of 0.0 Å for Te, 1.7 Å for Sb and 5.4 Å for Ge", "hse06_gap_eV": 0.12, "r2scan_rvv10_gap_without_spin_orbit_coupling_eV": 0.31, "spin_orbit_coupling_included": true, "bare_ionisation_energy_eV": 4.59, "bare_electron_affinity_eV": 4.46}, "film": {"formula": "Bi2O2S", "space_group": "Pnnm", "lattice_lengths_A": [3.871, 11.922, 3.836], "face": "(110)", "cells_in_the_ending": 1, "outer_planes_before_relaxing": "Bi, BiO at 0.5 Å, O at 0.9 Å, S₂ at 1.6 Å", "on_the_relaxed_bare_face": "each element's outermost atom lies at a depth of 0.0 Å for Bi, 0.1 Å for O and 1.2 Å for S", "note": "The lattice lengths are the unstrained crystal's, and the bare levels the strained film's.", "hse06_gap_eV": 1.23, "r2scan_rvv10_gap_without_spin_orbit_coupling_eV": 1.17, "spin_orbit_coupling_included": true, "bare_ionisation_energy_eV": 5.11, "bare_electron_affinity_eV": 3.88}, "fit": "2 cells of Bi₂O₂S(110) on 6 of GeSb₂Te₄(0001), with [001] along [10-10], in 94.3 Å² and 204 atoms; the film is strained by +2.0% and −3.8% in the plane and +1.2% along its normal", "values": {"valence_offset_eV": -0.57, "conduction_offset_eV": 0.53, "work_of_separation_J_per_m2": 0.28, "shortest_distance_across_A": 3.3, "interface_dipole_eV": -0.05, "alignment": "straddling (type I), with the lower conduction edge in GeSb₂Te₄ and the higher valence edge in GeSb₂Te₄"}, "standard_errors": {}, "definitions": {"valence_offset_eV": "The film's valence edge less the substrate's.", "conduction_offset_eV": "The film's conduction edge less the substrate's.", "work_of_separation_J_per_m2": "The energy to part the interface into two relaxed slabs, with the film still strained.", "shortest_distance_across_A": "The shortest distance between an atom of the substrate and one of the film.", "interface_dipole_eV": "How far joining raises the film's levels against the substrate's, from where a common vacuum level puts them."}, "search": ["the learned potential PET-MAD, with D3's dispersion, relaxed 32 placings, and has a work of separation of 0.31 J/m² for this one", "GeSb₂Te₄ ends, before relaxing and in one cell of its face, in Te, Sb at 1.7 Å", "Bi₂O₂S ends, before relaxing and in one cell of its face, in Bi, BiO at 0.5 Å, O at 0.9 Å, S₂ at 1.6 Å"], "other_endings": [], "bonding": "shortest distance across 3.30 Å (O–Te, the film's atom first); contacts within 1.17 times their covalent radii and 0.7 Å of both atoms' shortest: none", "structure": {"cell_A": [[0.0, 7.378, 0.0], [-12.78, 0.0, 0.0], [0.0, 0.0, 64.0]], "symbols": "Te Sb Te Ge Te Sb Te Te Sb Te Ge Te Sb Te Te Sb Te Ge Te Sb Te Te Sb Te Ge Te Sb Te Te Sb Te Ge Te Sb Te Te Sb Te Ge Te Sb Te Te Sb Te Ge Te Sb Te Te Sb Te Ge Te Sb Te Te Sb Te Ge Te Sb Te Te Sb Te Ge Te Sb Te Te Sb Te Ge Te Sb Te Te Sb Te Ge Te Sb Te Bi O Bi O S S O Bi O Bi Bi O Bi O S S O Bi O Bi Bi O Bi O S S O Bi O Bi Bi O Bi O S S O Bi O Bi Bi O Bi O S S O Bi O Bi Bi O Bi O S S O Bi O Bi Bi O Bi O S S O Bi O Bi Bi O Bi O S S O Bi O Bi Bi O Bi O S S O Bi O Bi Bi O Bi O S S O Bi O Bi Bi O Bi O S S O Bi O Bi Bi O Bi O S S O Bi O Bi", "substrate_atoms": 84, "positions_from_the_learned_potential_A": [[-8.52, 2.46, 7.66], [-6.38, 1.23, 9.36], [-8.52, 0.0, 11.37], [-8.52, 2.46, 13.03], [-6.39, 1.23, 14.72], [-6.39, 3.69, 16.72], [-8.52, 2.46, 18.42], [-6.39, 1.23, 21.38], [-8.52, 0.0, 23.08], [-8.52, 2.46, 25.09], [-6.39, 1.23, 26.78], [-6.39, 3.69, 28.45], [-8.53, 2.51, 30.43], [-6.39, 1.25, 32.09], [-10.65, 6.15, 7.66], [-8.51, 4.92, 9.36], [-10.65, 3.69, 11.37], [-10.65, 6.15, 13.03], [-8.52, 4.92, 14.72], [-8.52, 7.38, 16.72], [-10.65, 6.15, 18.42], [-8.52, 4.92, 21.38], [-10.65, 3.69, 23.08], [-10.65, 6.15, 25.09], [-8.52, 4.92, 26.78], [-8.52, 0.0, 28.44], [-10.62, 6.13, 30.44], [-8.54, 4.92, 32.17], [-4.26, 2.46, 7.66], [-2.12, 1.23, 9.36], [-4.26, 0.0, 11.37], [-4.26, 2.46, 13.03], [-2.13, 1.23, 14.72], [-2.13, 3.69, 16.72], [-4.26, 2.46, 18.42], [-2.13, 1.23, 21.38], [-4.26, 0.0, 23.08], [-4.26, 2.46, 25.09], [-2.13, 1.23, 26.78], [-2.12, 3.7, 28.44], [-4.24, 2.44, 30.44], [-2.13, 1.23, 32.2], [-6.39, 6.15, 7.66], [-4.25, 4.92, 9.36], [-6.39, 3.69, 11.37], [-6.39, 6.15, 13.03], [-4.26, 4.92, 14.72], [-4.26, 7.38, 16.72], [-6.39, 6.15, 18.42], [-4.26, 4.92, 21.38], [-6.39, 3.69, 23.08], [-6.39, 6.15, 25.09], [-4.26, 4.92, 26.78], [-4.26, 0.01, 28.45], [-6.41, 6.13, 30.43], [-4.27, 4.94, 32.14], [-12.78, 2.46, 7.66], [-10.64, 1.23, 9.36], [-12.78, 0.0, 11.37], [-12.78, 2.46, 13.03], [-10.65, 1.23, 14.72], [-10.65, 3.69, 16.72], [-12.78, 2.46, 18.42], [-10.65, 1.23, 21.38], [-12.78, 0.0, 23.08], [-12.78, 2.46, 25.09], [-10.65, 1.23, 26.78], [-10.65, 3.69, 28.45], [-0.02, 2.42, 30.45], [-10.63, 1.22, 32.13], [-2.13, 6.15, 7.66], [-12.77, 4.92, 9.36], [-2.13, 3.69, 11.37], [-2.13, 6.15, 13.03], [-0.0, 4.92, 14.72], [-0.0, 7.38, 16.72], [-2.13, 6.15, 18.42], [-0.0, 4.92, 21.38], [-2.13, 3.69, 23.08], [-2.13, 6.15, 25.09], [-0.0, 4.92, 26.78], [-0.01, 0.0, 28.45], [-2.14, 6.19, 30.45], [-0.02, 4.92, 32.11], [-8.8, 3.28, 56.34], [-7.42, 5.12, 56.25], [-2.38, 5.12, 56.06], [-1.11, 3.28, 55.87], [-4.26, 3.27, 54.93], [-10.53, 5.12, 55.1], [-7.88, 3.28, 54.39], [-6.55, 5.12, 54.25], [-1.57, 5.12, 54.05], [-0.35, 3.28, 53.73], [-9.62, 3.28, 52.82], [-8.27, 5.12, 52.47], [-3.34, 5.12, 52.38], [-1.96, 3.28, 52.14], [-5.44, 3.27, 51.37], [-11.82, 5.12, 51.38], [-8.9, 3.28, 50.67], [-7.59, 5.13, 50.33], [-2.65, 5.12, 50.25], [-1.39, 3.28, 49.74], [-10.67, 3.28, 49.27], [-9.42, 5.12, 48.77], [-4.47, 5.12, 48.7], [-3.17, 3.27, 48.36], [-6.65, 3.27, 47.64], [-0.26, 5.12, 47.65], [-10.12, 3.28, 46.94], [-8.81, 5.13, 46.6], [-3.87, 5.12, 46.52], [-2.61, 3.28, 46.02], [-11.89, 3.28, 45.54], [-10.64, 5.12, 45.04], [-5.68, 5.12, 44.97], [-4.39, 3.27, 44.63], [-7.87, 3.27, 43.92], [-1.48, 5.12, 43.93], [-11.34, 3.28, 43.21], [-10.03, 5.13, 42.88], [-5.09, 5.12, 42.8], [-3.83, 3.28, 42.29], [-0.32, 3.28, 41.81], [-11.86, 5.12, 41.32], [-6.9, 5.12, 41.24], [-5.61, 3.27, 40.91], [-9.1, 3.27, 40.34], [-2.8, 5.11, 40.2], [-12.54, 3.27, 39.44], [-11.16, 5.12, 39.2], [-6.24, 5.11, 39.1], [-4.87, 3.27, 38.75], [-1.35, 3.28, 37.78], [-0.14, 5.12, 37.54], [-7.89, 5.11, 37.31], [-6.61, 3.27, 37.18], [-10.23, 3.26, 36.65], [-3.93, 5.1, 36.48], [-0.58, 3.29, 35.69], [-12.05, 5.13, 35.51], [-7.03, 5.11, 35.31], [-5.63, 3.26, 35.21], [-8.8, 6.97, 56.34], [-7.42, 1.44, 56.25], [-2.38, 1.43, 56.06], [-1.11, 6.97, 55.87], [-4.26, 6.96, 54.93], [-10.53, 1.43, 55.1], [-7.88, 6.97, 54.39], [-6.55, 1.43, 54.25], [-1.57, 1.43, 54.05], [-0.35, 6.97, 53.73], [-9.62, 6.97, 52.82], [-8.27, 1.43, 52.47], [-3.34, 1.44, 52.38], [-1.96, 6.97, 52.14], [-5.44, 6.96, 51.37], [-11.82, 1.43, 51.38], [-8.9, 6.96, 50.67], [-7.59, 1.44, 50.33], [-2.65, 1.43, 50.25], [-1.39, 6.97, 49.74], [-10.67, 6.97, 49.27], [-9.42, 1.43, 48.77], [-4.47, 1.43, 48.7], [-3.17, 6.96, 48.36], [-6.65, 6.96, 47.64], [-0.26, 1.43, 47.65], [-10.12, 6.96, 46.94], [-8.81, 1.44, 46.6], [-3.87, 1.43, 46.52], [-2.61, 6.97, 46.02], [-11.89, 6.97, 45.54], [-10.64, 1.43, 45.04], [-5.68, 1.43, 44.97], [-4.39, 6.96, 44.63], [-7.87, 6.96, 43.92], [-1.48, 1.43, 43.93], [-11.34, 6.96, 43.21], [-10.03, 1.44, 42.88], [-5.09, 1.43, 42.8], [-3.83, 6.97, 42.29], [-0.32, 6.97, 41.81], [-11.86, 1.43, 41.32], [-6.9, 1.43, 41.24], [-5.61, 6.96, 40.91], [-9.11, 6.96, 40.34], [-2.8, 1.42, 40.2], [-12.54, 6.96, 39.44], [-11.15, 1.43, 39.19], [-6.24, 1.42, 39.1], [-4.87, 6.96, 38.76], [-1.35, 6.97, 37.78], [-0.15, 1.43, 37.53], [-7.9, 1.42, 37.31], [-6.6, 6.95, 37.19], [-10.23, 6.98, 36.67], [-3.92, 1.42, 36.47], [-0.59, 6.96, 35.68], [-12.05, 1.44, 35.5], [-7.05, 1.42, 35.33], [-5.62, 6.95, 35.22]], "relaxed_positions_A": [[-8.52, 2.46, 7.66], [-6.38, 1.23, 9.36], [-8.52, 0.0, 11.37], [-8.52, 2.46, 13.03], [-6.39, 1.23, 14.72], [-6.39, 3.69, 16.72], [-8.52, 2.46, 18.42], [-6.39, 1.23, 21.38], [-8.52, 0.0, 23.08], [-8.52, 2.46, 25.09], [-6.39, 1.23, 26.78], [-6.38, 3.7, 28.46], [-8.53, 2.52, 30.44], [-6.39, 1.27, 32.11], [-10.65, 6.15, 7.66], [-8.51, 4.92, 9.36], [-10.65, 3.69, 11.37], [-10.65, 6.15, 13.03], [-8.52, 4.92, 14.72], [-8.52, 7.38, 16.72], [-10.65, 6.15, 18.42], [-8.52, 4.92, 21.38], [-10.65, 3.69, 23.08], [-10.65, 6.15, 25.09], [-8.52, 4.92, 26.78], [-8.52, 0.01, 28.46], [-10.61, 6.13, 30.47], [-8.53, 4.94, 32.22], [-4.26, 2.46, 7.66], [-2.12, 1.23, 9.36], [-4.26, 0.0, 11.37], [-4.26, 2.46, 13.03], [-2.13, 1.23, 14.72], [-2.13, 3.69, 16.72], [-4.26, 2.46, 18.42], [-2.13, 1.23, 21.38], [-4.26, 0.0, 23.08], [-4.26, 2.46, 25.09], [-2.13, 1.23, 26.78], [-2.12, 3.71, 28.45], [-4.24, 2.46, 30.47], [-2.13, 1.24, 32.22], [-6.39, 6.15, 7.66], [-4.25, 4.92, 9.36], [-6.39, 3.69, 11.37], [-6.39, 6.15, 13.03], [-4.26, 4.92, 14.72], [-4.26, 7.38, 16.72], [-6.39, 6.15, 18.42], [-4.26, 4.92, 21.38], [-6.39, 3.69, 23.08], [-6.39, 6.15, 25.09], [-4.26, 4.92, 26.78], [-4.27, 0.01, 28.47], [-6.4, 6.14, 30.47], [-4.25, 4.95, 32.17], [-12.78, 2.46, 7.66], [-10.64, 1.23, 9.36], [-12.78, 0.0, 11.37], [-12.78, 2.46, 13.03], [-10.65, 1.23, 14.72], [-10.65, 3.69, 16.72], [-12.78, 2.46, 18.42], [-10.65, 1.23, 21.38], [-12.78, 0.0, 23.08], [-12.78, 2.46, 25.09], [-10.65, 1.23, 26.78], [-10.65, 3.7, 28.46], [-0.02, 2.43, 30.47], [-10.62, 1.25, 32.15], [-2.13, 6.15, 7.66], [-12.77, 4.92, 9.36], [-2.13, 3.69, 11.37], [-2.13, 6.15, 13.03], [0.0, 4.92, 14.72], [0.0, 7.38, 16.72], [-2.13, 6.15, 18.42], [0.0, 4.92, 21.38], [-2.13, 3.69, 23.08], [-2.13, 6.15, 25.09], [0.0, 4.92, 26.78], [-0.01, 0.01, 28.46], [-2.14, 6.19, 30.45], [-0.03, 4.93, 32.11], [-8.78, 3.28, 56.36], [-7.39, 5.12, 56.27], [-2.36, 5.12, 56.08], [-1.09, 3.27, 55.89], [-4.24, 3.27, 54.96], [-10.51, 5.11, 55.13], [-7.85, 3.27, 54.41], [-6.53, 5.12, 54.27], [-1.55, 5.12, 54.07], [-0.32, 3.27, 53.76], [-9.6, 3.28, 52.85], [-8.25, 5.12, 52.5], [-3.32, 5.12, 52.41], [-1.94, 3.27, 52.16], [-5.41, 3.27, 51.39], [-11.8, 5.11, 51.41], [-8.88, 3.27, 50.69], [-7.57, 5.12, 50.35], [-2.63, 5.11, 50.28], [-1.37, 3.27, 49.77], [-10.65, 3.27, 49.29], [-9.4, 5.11, 48.8], [-4.44, 5.11, 48.72], [-3.15, 3.27, 48.39], [-6.63, 3.27, 47.67], [-0.24, 5.11, 47.68], [-10.1, 3.27, 46.96], [-8.79, 5.12, 46.63], [-3.85, 5.11, 46.55], [-2.59, 3.27, 46.04], [-11.86, 3.27, 45.57], [-10.62, 5.11, 45.07], [-5.66, 5.11, 44.99], [-4.37, 3.27, 44.66], [-7.85, 3.27, 43.94], [-1.46, 5.11, 43.95], [-11.32, 3.27, 43.24], [-10.01, 5.12, 42.9], [-5.07, 5.11, 42.82], [-3.81, 3.27, 42.32], [-0.3, 3.27, 41.84], [-11.84, 5.11, 41.34], [-6.88, 5.11, 41.27], [-5.59, 3.27, 40.93], [-9.1, 3.27, 40.33], [-2.83, 5.11, 40.18], [-12.53, 3.27, 39.45], [-11.14, 5.12, 39.23], [-6.23, 5.11, 39.12], [-4.86, 3.27, 38.79], [-1.33, 3.28, 37.78], [-0.12, 5.12, 37.53], [-7.88, 5.11, 37.31], [-6.61, 3.27, 37.18], [-10.24, 3.25, 36.6], [-3.95, 5.1, 36.42], [-0.59, 3.29, 35.69], [-12.04, 5.12, 35.52], [-7.06, 5.11, 35.31], [-5.65, 3.25, 35.22], [-8.78, 6.97, 56.36], [-7.39, 1.43, 56.27], [-2.36, 1.43, 56.08], [-1.09, 6.96, 55.89], [-4.24, 6.96, 54.96], [-10.51, 1.42, 55.13], [-7.85, 6.96, 54.41], [-6.53, 1.43, 54.27], [-1.55, 1.43, 54.07], [-0.32, 6.96, 53.76], [-9.6, 6.97, 52.85], [-8.25, 1.43, 52.5], [-3.32, 1.43, 52.41], [-1.94, 6.96, 52.16], [-5.41, 6.96, 51.39], [-11.8, 1.42, 51.41], [-8.88, 6.96, 50.69], [-7.57, 1.43, 50.35], [-2.63, 1.42, 50.28], [-1.37, 6.96, 49.77], [-10.65, 6.96, 49.29], [-9.4, 1.42, 48.8], [-4.44, 1.42, 48.72], [-3.15, 6.96, 48.39], [-6.63, 6.96, 47.67], [-0.24, 1.42, 47.68], [-10.1, 6.96, 46.96], [-8.79, 1.43, 46.63], [-3.85, 1.42, 46.55], [-2.59, 6.96, 46.04], [-11.86, 6.96, 45.57], [-10.62, 1.42, 45.07], [-5.66, 1.42, 44.99], [-4.37, 6.96, 44.66], [-7.85, 6.96, 43.94], [-1.46, 1.42, 43.95], [-11.32, 6.96, 43.24], [-10.01, 1.43, 42.9], [-5.07, 1.42, 42.82], [-3.81, 6.96, 42.32], [-0.3, 6.96, 41.84], [-11.84, 1.42, 41.34], [-6.88, 1.42, 41.27], [-5.59, 6.96, 40.93], [-9.1, 6.96, 40.33], [-2.83, 1.42, 40.18], [-12.53, 6.96, 39.45], [-11.14, 1.43, 39.23], [-6.23, 1.42, 39.12], [-4.86, 6.95, 38.79], [-1.33, 6.96, 37.78], [-0.13, 1.43, 37.52], [-7.88, 1.42, 37.33], [-6.61, 6.94, 37.18], [-10.24, 6.98, 36.61], [-3.95, 1.42, 36.4], [-0.59, 6.95, 35.69], [-12.08, 1.43, 35.5], [-7.07, 1.42, 35.34], [-5.64, 6.94, 35.23]], "largest_force_eV_per_A": 0.046}, "notes_on_the_results": {"warnings": ["Spin–orbit coupling may close or invert GeSb₂Te₄'s gap, so its edges may be out by a few tenths of an eV.", "The comparison with measurements had no search of the whole zone, and took every spin–orbit shift from r²SCAN, so it doesn't test how the edges of GeSb₂Te₄ and Bi₂O₂S are found here."]}, "run_times": ["structure search with the learned potential PET-MAD and D3 (204 atoms): 469 s on 16 vCPUs (AMD EPYC).", "r²SCAN+rVV10 potentials and edges of a bulk crystal in our DFT code, 2 runs (7 to 10 atoms): 5 to 18 s each on 16 vCPUs (AMD EPYC, Intel Xeon).", "HSE06 band edges of a bulk crystal in our DFT code, 2 runs (7 to 10 atoms): 12 to 31 s each on 16 vCPUs (AMD EPYC).", "r²SCAN+rVV10 relaxation of a slab in our DFT code, 3 runs (84 to 204 atoms): 73 to 2,122 s each on 16 vCPUs (AMD EPYC, Intel Xeon).", "r²SCAN+rVV10 single point of a slab in our DFT code, 3 runs (84 to 204 atoms): 62 to 763 s each on 16 vCPUs (AMD EPYC, Intel Xeon).", "HSE06 band edges of GeSb₂Te₄, at listed points and over the zone, in our DFT code (7 atoms): 35 s on 16 vCPUs (Intel Xeon).", "HSE06 band edges of GeSb₂Te₄ over the zone, without and with spin–orbit coupling, each started from r²SCAN, in our DFT code (7 atoms): 131 s on 16 vCPUs (Intel Xeon).", "HSE06 band edges of Bi₂O₂S, at listed points and over the zone, in our DFT code (10 atoms): 16 s on 16 vCPUs (AMD EPYC).", "HSE06 band edges of Bi₂O₂S over the zone, without and with spin–orbit coupling, each started from r²SCAN, in our DFT code (10 atoms): 203 s on 16 vCPUs (Intel Xeon)."]}